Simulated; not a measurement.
{"reaction": "Ru(C2H5)Cp(CO)2 + Si(OH)3(Si(OH)3) → Ru(Si(OH)3)(C2H5)(CO)2 + Si(OH)3(cyclo[CHCHCHCHCH])", "site": "Si(OH)3(Si(OH)3) stands for an oxygen vacancy, which is an Si–Si bond. The surface is silica.", "what": "Exchange. It breaks Ru–C and Si–Si, and makes Ru–Si and Si–C.", "abbreviations": {"Cp": "cyclopentadienyl, C5H5"}, "about": "In area-selective deposition, unwanted growth often starts at a few sites or flaws of the surface that should stay bare. This is one first reaction at such a site, of a precursor, a fragment of one, an inhibitor, a co-reactant or a by-product. The second reactant is a small molecule that stands for one site of a surface, and its other groups only cap the bonds that would go on into the solid. It's free in the gas, so it lacks the solid's stiffness, crowding and neighbouring sites, and a cap that bends round and binds can set a value or a trend. Each molecule is taken as a monomer, though some dimerise, as many of Al's do. The entropies and rates are those of two free molecules, so they don't give a chance of sticking to a surface. The reaction was listed by rule, so the same pair may react faster in another way, and its molecules may never have been made. A complex may be held by a cap, and needn't be the lowest. Formulas show which atoms were joined at the start, and no multiple bonds.", "method": {"program": "PySCF 2.15.1, in Gaussian basis sets with density fitting. Elements beyond Kr have scalar-relativistic core potentials, and lighter ones no relativity.", "search": "The learned potential OrbMol-v2 searched each molecule's shapes, conformers and spins. It sought the path from random guesses with the bonds half made, and by drawing the free molecules together, and followed each saddle down on both sides. Isomers of one complex are taken to interconvert freely.", "structures": "The lowest few forms of each molecule and the lowest path's saddles were relaxed in ωB97X-D3(BJ), in def2-TZVP with def2-SVP on C and H. So were that path's intermediates, and the reactants' complex and the deepest one where the potential binds them by over 34 kJ/mol, in one whole spin. That functional also gave the harmonic vibrations (by finite differences), the dipoles, the Mayer bond orders and the Hirshfeld charges, whose free atoms are spherical, spin-restricted Hartree–Fock ones. A structure that is marked as repeated is ωB97X-V's instead, as are its vibrations.", "energies": "Single points on those structures in def2-TZVPD, with no counterpoise correction. ωB97M-V is the main method, and each molecule has the spin that is lowest in it. Open shells are unrestricted, and so is a singlet saddle, pair's complex or molecule with a partly filled d shell, where ωB97X-D3(BJ) finds that lower. Those states were tested for stability only in that functional, from which the others start. The d⁰ molecules of Cr, Ru and Os were tested too, unless a doubt says otherwise, but are taken as open shells only where all four functionals prefer that by 8 kJ/mol or more, since exact exchange favours it. Other singlet molecules are restricted and untested. r²SCAN has no exact exchange, and usually puts barriers too low. Spin–orbit coupling is left out, but for the levels of free O, OH and halogen atoms, which are from separate first-order PBE0 runs in our DFT code.", "thermal_terms": "Ideal gases at 1 bar, of rigid rotors with unscaled harmonic vibrations, each in one conformer. The entropy of modes under about 100 cm⁻¹ is damped by Grimme's formula. All the methods share these terms.", "rates": "Transition-state theory from the free reactants over each saddle, with Eckart's tunnelling. That is in series with their meeting, as hard spheres 5 Å across, and with the products' parting, by detailed balance with such a meeting (or for a single product, with its falling apart at kT/h). They're forward rates, in the limit of high pressure, with any complex in a steady state. An error of 10 kJ/mol changes one eightfold at 300 °C. The shared entropies' error can be tenfold too, and isn't in the spread."}, "known_errors": ["Against measurements on small molecules, ωB97M-V missed three of our five marks. Its reaction enthalpies are off by 7 kJ/mol on average (8%) in 27 cases with no transition metal, which passed, and by 20 (24%) in 14 with one, which missed. Its 16 rates of abstraction are off threefold on average, which passed. Its 12 other rates are off twentyfold, and their changes between like cases by 106%, which missed. The worst are its only two of transition metals: Ti(NMe2)4 with NH3 is ten million times too slow, for no known reason, and Fe(CO)4 with H2, which changes spin, 20,000 times too fast. Its 20 activation energies are off by 7 kJ/mol (42%), which missed. In that order CCSD(T), which lacks that Ti case, is off by 6%, 16%, elevenfold, eightfold and 21%. Four more cases have no calculated rate. Nearly all the rates are of silanes and germanes, and none is of Mo, W, Ru, Rh or Ir, nor of an exchange between centres, a silylation, an addition to an oxo or a transfer of O.", "In 47 random cases with a rate, most of them small, a separate search from other random starts gave one over ten times higher in 1 (2%), by 300,000 times, and over ten times lower in 2.", "DFT refines only the potential's lowest saddle for a stage, unless that fails. ", "No site's model was checked against a measurement on a surface. So a small difference between two sites may be chance."], "molecules": {"Ru(C2H5)Cp(CO)2": {"spin": "singlet", "reacting_bonds": ["Ru–C 2.25 Å, order 0.38; summed over that group's 5 donor atoms, 1.82"], "charges_e": ["Ru +0.33"], "dipole_D": 2.94, "symmetry_number": 1}, "Si(OH)3(Si(OH)3)": {"spin": "singlet", "reacting_bonds": ["Si–Si 2.32 Å, order 0.88"], "charges_e": ["Si +0.42"], "dipole_D": 0.12, "symmetry_number": 2}, "Ru(Si(OH)3)(C2H5)(CO)2": {"repeated": "So it was repeated in ωB97X-V, which gave any structure and vibrations here. ", "spin": "singlet", "reacting_bonds": ["Ru–Si 2.29 Å, order 1.00"], "charges_e": ["Ru +0.24"], "dipole_D": 2.75, "symmetry_number": 1}, "Si(OH)3(cyclo[CHCHCHCHCH])": {"spin": "singlet", "reacting_bonds": ["Si–C 1.88 Å, order 0.95"], "charges_e": ["Si +0.52"], "dipole_D": 0.96, "symmetry_number": 1}}, "reaction_enthalpy_at_298_K_kJ_mol": {"ωB97M-V": 73.4, "PW6B95-D3(BJ)": 80.5, "PBE0-D3(BJ)": 75.3, "r²SCAN-D4": 66.2, "range": "14.3 kJ/mol, 19% of their mean size", "signs": "agree"}, "of_which_zero_point_kJ_mol": -7.9, "reaction_entropy_at_298_K_J_mol_K": 10.6, "ωB97M-V_reaction_free_energy_at_1_bar_kJ_mol": {"100 °C": 69.2, "200 °C": 67.8, "300 °C": 66.3, "400 °C": 64.7}, "paths": [{"whole_spin": "singlet", "tries": 680, "path": "The lowest found. A lower one may exist.", "stages": [{"saddle_between": "the reactants' complex and an intermediate that of the reacting bonds has only the old Ru–C and the new Ru–Si, by descents on the potential, whose saddle is like this one", "imaginary_mode_cm-1": "143i", "enthalpy_over_the_free_reactants_at_298_K_kJ_mol": {"signs": "agree"}, "of_which_zero_point_kJ_mol": 8.2, "entropy_at_298_K_J_mol_K": -233.2, "parting": ["Ru–C 2.27 Å, order 0.36; summed over that group's 5 donor atoms, 1.28", "Si–Si 2.50 Å, order 0.64"], "forming": ["Ru–Si 2.81 Å, order 0.29", "Si–C 3.05 Å, order 0.04"], "other_bonds_between_the_two": ["Ru–Si 2.81 Å, order 0.30"], "charge_on_the_first_reactants_atoms_e": 0.11, "structure_Å": "Ru 0.00 0.00 0.00; C 1.80 0.77 0.88; H 2.17 1.61 0.28; H 1.54 1.19 1.86; C 2.93 -0.25 1.02; H 2.67 -1.10 1.68; H 3.21 -0.68 0.04; H 3.83 0.22 1.44; C 0.12 -2.12 1.17; H 1.00 -2.75 1.05; C 0.02 -1.00 2.03; H 0.81 -0.59 2.65; C -1.31 -0.51 1.95; H -1.71 0.34 2.50; C -2.10 -1.53 1.28; H -3.18 -1.48 1.11; C -1.25 -2.50 0.81; H -1.53 -3.37 0.22; C 1.12 0.11 -1.51; O 1.89 0.26 -2.34; C -0.31 1.82 -0.18; O -0.42 2.96 -0.18; O -2.34 1.45 -2.35; H -1.87 1.10 -3.12; Si -2.54 0.34 -1.16; O -3.06 1.26 0.12; H -2.90 2.20 0.03; O -3.87 -0.64 -1.37; H -4.69 -0.24 -1.09; Si -1.14 -1.52 -2.08; O -0.97 -0.66 -3.49; H -0.55 -1.14 -4.22; O 0.25 -2.41 -2.06; H 0.27 -3.14 -1.43; O -2.31 -2.67 -2.14; H -3.19 -2.31 -1.95"}, {"saddle_between": "an intermediate that of the reacting bonds has only the old Ru–C and the new Ru–Si and the products' complex, by descents on the potential, whose saddle is like this one", "imaginary_mode_cm-1": "120i", "enthalpy_over_the_free_reactants_at_298_K_kJ_mol": {"signs": "agree"}, "of_which_zero_point_kJ_mol": 7.1, "entropy_at_298_K_J_mol_K": -238.8, "parting": ["Ru–C 2.24 Å, order 0.36; summed over that group's 5 donor atoms, 1.05", "Si–Si 3.28 Å, order 0.05"], "forming": ["Ru–Si 2.40 Å, order 0.84", "Si–C 2.13 Å, order 0.59"], "other_bonds_between_the_two": ["Ru–Si 2.74 Å, order 0.31"], "charge_on_the_first_reactants_atoms_e": 0.16, "structure_Å": "Ru 0.00 0.00 0.00; C 1.70 -0.46 -1.20; H 2.65 -0.11 -0.76; H 1.73 -1.56 -1.18; C 1.63 0.04 -2.64; H 0.73 -0.33 -3.16; H 1.62 1.14 -2.69; H 2.51 -0.31 -3.22; C -1.19 -1.89 0.20; H -0.60 -2.61 0.76; C -2.08 -0.86 0.80; H -2.57 -1.20 1.73; C -3.05 -0.51 -0.28; H -3.87 0.19 -0.14; C -2.66 -1.11 -1.43; H -3.11 -0.99 -2.42; C -1.43 -1.89 -1.16; H -0.91 -2.51 -1.89; C -0.88 1.06 -1.43; O -1.32 1.79 -2.19; C 1.00 1.52 0.37; O 1.66 2.44 0.51; O 2.70 -1.84 1.37; H 3.23 -1.52 0.64; Si 1.34 -0.96 1.75; O 0.57 -2.11 2.72; H 1.14 -2.82 3.03; O 1.81 0.27 2.79; H 2.40 0.02 3.50; Si -1.50 0.63 2.20; O -0.58 1.96 2.53; H 0.29 1.72 2.87; O -3.00 1.29 2.06; H -3.07 2.14 2.51; O -1.38 -0.36 3.49; H -0.76 -1.12 3.45"}], "lowest_complexes_found": [{"what": "the products' complex", "enthalpy_over_the_free_reactants_at_298_K_kJ_mol": {"ωB97M-V": -40.6, "PW6B95-D3(BJ)": -18.2, "PBE0-D3(BJ)": -27.2, "r²SCAN-D4": -36.0, "range": "22.4 kJ/mol, 73% of their mean size", "signs": "agree"}, "entropy_at_298_K_J_mol_K": -221.8, "parting": ["Ru–C 2.52 Å, order 0.27; summed over that group's 5 donor atoms, 0.55", "Si–Si 4.56 Å, order 0.00"], "forming": ["Ru–Si 2.30 Å, order 0.92", "Si–C 1.87 Å, order 1.00"], "other_bonds_between_the_two": ["Ru–O 2.21 Å, order 0.28"], "charge_on_the_first_reactants_atoms_e": -0.04}, {"what": "the reactants' complex", "enthalpy_over_the_free_reactants_at_298_K_kJ_mol": {"ωB97M-V": -33.5, "PW6B95-D3(BJ)": -32.2, "PBE0-D3(BJ)": -34.3, "r²SCAN-D4": -34.3, "range": "2.1 kJ/mol, 6% of their mean size", "signs": "agree"}, "entropy_at_298_K_J_mol_K": -191.0, "parting": ["Ru–C 2.24 Å, order 0.40; summed over that group's 5 donor atoms, 1.91", "Si–Si 2.32 Å, order 0.88"], "forming": ["Ru–Si 4.55 Å, order 0.00", "Si–C 4.08 Å, order 0.00"], "charge_on_the_first_reactants_atoms_e": 0.08}, {"what": "an intermediate that of the reacting bonds has only the old Ru–C and the new Ru–Si", "enthalpy_over_the_free_reactants_at_298_K_kJ_mol": {"ωB97M-V": 96.8, "PW6B95-D3(BJ)": 108.2, "PBE0-D3(BJ)": 103.9, "r²SCAN-D4": 94.2, "range": "14.0 kJ/mol, 14% of their mean size", "signs": "agree"}, "entropy_at_298_K_J_mol_K": -218.5, "parting": ["Ru–C 2.18 Å, order 0.76; summed over that group's 5 donor atoms, 0.89", "Si–Si 3.11 Å, order 0.04"], "forming": ["Ru–Si 2.45 Å, order 0.68", "Si–C 2.98 Å, order 0.05"], "other_bonds_between_the_two": ["Ru–Si 2.35 Å, order 0.86", "C–Si 2.54 Å, order 0.18"], "charge_on_the_first_reactants_atoms_e": 0.21}]}], "rates": {"°C": [100, 200, 300, 400], "log10_rate_constant_cm3_per_molecule_and_s": {"ωB97M-V": [-42.3, -37.1, -33.6, -31.2], "PW6B95-D3(BJ)": [-40.5, -35.6, -32.4, -30.2], "PBE0-D3(BJ)": [-42.2, -37.0, -33.5, -31.1], "r²SCAN-D4": [-41.1, -36.1, -32.8, -30.5], "range": [1.8, 1.5, 1.2, 1.0]}, "ωB97M-V_log10_chance_per_collision": [-32.7, -27.5, -24.1, -21.7], "ωB97M-V_limited_at_300_°C_by": "a saddle", "ωB97M-V_tunnelling_factor_at_the_highest_saddle": [1.0, 1.0, 1.0, 1.0]}, "run_times": ["search over shapes, conformers and spins, with the learned potential OrbMol-v2, 4 runs (14 to 22 atoms): 56 to 219 s each on 4 vCPUs (AMD EPYC).", "ωB97X-D3(BJ) relaxations and vibrations, and single points in four functionals, in PySCF, 3 runs (14 to 22 atoms): 511 to 4,046 s each on 8 vCPUs (AMD EPYC).", "ωB97X-D3(BJ) relaxations and vibrations, and single points in four functionals, in PySCF (19 atoms): 2,684 s on 16 vCPUs (AMD EPYC).", "search for a reaction's path, with the learned potential OrbMol-v2, 2 runs (36 atoms): 3,695 to 7,916 s each on 16 vCPUs (AMD EPYC, Intel Xeon).", "ωB97X-D3(BJ) saddle search and vibrations, and single points in four functionals, in PySCF, 2 runs (36 atoms): 10,576 to 13,286 s each on 32 vCPUs (Intel Xeon).", "ωB97X-D3(BJ) relaxation of a complex, its vibrations, and single points in four functionals, in PySCF, 3 runs (36 atoms): 10,730 to 14,129 s each on 32 vCPUs (AMD EPYC).", "ωB97X-V relaxations and vibrations, and single points in four functionals, in PySCF (19 atoms): 1,949 s on 32 vCPUs (AMD EPYC)."]}